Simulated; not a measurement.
{"formula": "Sr6N2Te3", "space_group": "R-3c", "property": "phonon spectrum", "method": {"name": "harmonic phonons by finite displacements in r²SCAN+rVV10", "program": "The DFT code for the forces and phonopy 4.13 for the interpolation, with our own scripts for the force constants and sums", "known_error": "In our tests of r²SCAN on insulators without moments, the highest optical frequency at Γ, without any longitudinal shift, was typically 1.3% from the measured one (91 crystals) and the entropy at 298 K 1.2% (62), with nine in ten within about 6 and 4%, but one soft polar mode was 30% too low."}, "notes": ["The force constants are from frozen waves at 4 distinct wavevectors, on a superlattice that is at least 17 Å across.", "The LO–TO splitting is from Born charges and ε∞ found by perturbation theory with r²SCAN.", "The optical frequencies at Γ are without the shift of the longitudinal modes.", "The sums over the modes are given whether or not the crystal survives to each temperature, and leave out anharmonicity and thermal expansion.", "An instability between the calculated wavevectors could be missed, as could a weak one to a uniform strain.", "The Debye temperature is that of a Debye spectrum with the same mean frequency, and can lie far from the usual one, which rests on the sound waves.", "The dispersion's lines are in the reciprocal axes of the conventional cell, and run from Γ up to the wave that doubles the primitive cell. A point with * is interpolated, which is least sure for the lowest branches, and can make a real mode imaginary. At ζ = 0 the longitudinal modes have their shift for that direction.", "Wavevectors q are in the reciprocal axes of the conventional cell.", "The values leave out spin–orbit coupling.", "The remaining notes are on the crystal's structure and ground state.", "The gap in r²SCAN+rVV10 is typically 20 to 30% too narrow, by our tests."], "structure": {"cell": {"a": 12.637, "c": 13.842}, "sites": [["Sr", "36f", 0.0253, 0.1638, 0.3807], ["N", "6a", 0, 0, 0.25], ["N", "6b", 0, 0, 0], ["Te", "18e", 0.3799, 0, 0.25]], "relaxed_in": "r²SCAN+rVV10", "starting_structure": "a guess, made by putting other elements into another crystal's structure, and relaxing or resizing it with learned potentials"}, "values": {"has_imaginary_modes": false, "highest_frequency_cm-1": 463, "optical_frequencies_at_gamma_cm-1": [59, 59, 66, 69, 70, 71, 71, 72, 75, 75, 77, 79, 79, 84, 84, 89, 92, 92, 92, 96, 96, 98, 98, 100, 100, 100, 101, 102, 109, 109, 117, 117, 121, 121, 124, 129, 135, 135, 136, 136, 142, 142, 144, 144, 159, 162, 162, 167, 184, 186, 204, 271, 271, 272, 300, 300, 362, 362, 369, 369, 371, 434, 460], "highest_longitudinal_frequency_at_gamma_cm-1": 463, "frequencies_at_zone_boundary_cm-1": {"q = (1/2, 0, 1/2)": [40, 40, 49, 49, 61, 61, 67, 67, 67, 67, 70, 70, 77, 77, 80, 80, 87, 87, 89, 89, 92, 92, 95, 95, 96, 96, 99, 99, 104, 104, 107, 107, 109, 109, 116, 116, 128, 128, 128, 128, 137, 137, 141, 141, 149, 149, 152, 152, 159, 159, 173, 173, 196, 196, 284, 284, 286, 286, 332, 332, 365, 365, 394, 394, 452, 452], "q = (0, 1/2, 1)": [43, 45, 52, 56, 57, 59, 60, 65, 66, 70, 76, 76, 79, 80, 82, 82, 84, 85, 88, 90, 92, 92, 92, 93, 95, 97, 98, 99, 101, 103, 107, 107, 114, 114, 118, 120, 122, 125, 126, 130, 133, 136, 136, 142, 145, 146, 152, 157, 162, 166, 169, 179, 184, 205, 272, 274, 276, 299, 302, 353, 363, 368, 385, 413, 441, 462], "q = (0, 0, 3/2)": [57, 57, 57, 57, 58, 58, 68, 68, 68, 68, 74, 74, 80, 80, 80, 80, 85, 85, 88, 88, 88, 88, 91, 91, 95, 95, 103, 103, 103, 103, 107, 107, 109, 109, 109, 109, 124, 124, 124, 124, 142, 142, 142, 142, 152, 152, 152, 152, 157, 157, 173, 173, 193, 193, 286, 286, 286, 286, 324, 324, 377, 377, 377, 377, 457, 457]}, "dispersion_cm-1": {"(ζ, 0, 0)": {"ζ = 0": [0, 0, 0, 59, 59, 66, 69, 70, 71, 71, 72, 75, 75, 77, 79, 79, 84, 84, 89, 92, 92, 93, 97, 97, 98, 98, 100, 100, 101, 102, 102, 109, 117, 117, 121, 121, 124, 129, 132, 135, 135, 136, 141, 141, 141, 144, 144, 159, 162, 162, 167, 184, 186, 204, 271, 273, 274, 300, 300, 362, 363, 369, 371, 426, 434, 460], "ζ = 3/4*": [40, 47, 52, 52, 59, 60, 61, 66, 69, 71, 72, 76, 78, 79, 81, 82, 84, 86, 88, 88, 89, 91, 92, 94, 96, 96, 99, 99, 103, 106, 106, 108, 113, 115, 115, 120, 123, 125, 127, 130, 135, 139, 141, 142, 143, 146, 153, 153, 158, 166, 169, 178, 185, 205, 273, 274, 275, 300, 301, 355, 360, 377, 385, 405, 443, 462], "ζ = 3/2": [43, 45, 52, 56, 57, 59, 60, 65, 66, 70, 76, 76, 79, 80, 82, 82, 84, 85, 88, 90, 92, 92, 92, 93, 95, 97, 98, 99, 101, 103, 107, 107, 114, 114, 118, 120, 122, 125, 126, 130, 133, 136, 136, 142, 145, 146, 152, 157, 162, 166, 169, 179, 184, 205, 272, 274, 276, 299, 302, 353, 363, 368, 385, 413, 441, 462]}, "(ζ, ζ, 0)": {"ζ = 0": [0, 0, 0, 59, 59, 66, 69, 70, 71, 71, 72, 75, 75, 77, 79, 79, 84, 84, 89, 92, 92, 93, 97, 97, 98, 98, 100, 100, 101, 102, 102, 109, 117, 117, 121, 121, 124, 129, 132, 135, 135, 136, 141, 141, 141, 144, 144, 159, 162, 162, 167, 184, 186, 204, 271, 273, 274, 300, 300, 362, 363, 369, 371, 426, 434, 460], "ζ = 1/3*": [34, 40, 52, 56, 58, 62, 64, 66, 69, 69, 71, 71, 76, 78, 79, 81, 86, 86, 89, 90, 91, 93, 93, 93, 94, 95, 98, 101, 101, 106, 109, 112, 114, 116, 119, 121, 121, 125, 127, 132, 134, 136, 138, 140, 142, 144, 153, 156, 160, 165, 169, 181, 185, 205, 272, 273, 276, 300, 301, 355, 363, 368, 382, 416, 439, 461], "ζ = 1/2": [43, 45, 52, 56, 57, 59, 60, 65, 66, 70, 76, 76, 79, 80, 82, 82, 84, 85, 88, 90, 92, 92, 92, 93, 95, 97, 98, 99, 101, 103, 107, 107, 114, 114, 118, 120, 122, 125, 126, 130, 133, 136, 136, 142, 145, 146, 152, 157, 162, 166, 169, 179, 184, 205, 272, 274, 276, 299, 302, 353, 363, 368, 385, 413, 441, 462]}, "(0, 0, ζ)": {"ζ = 0": [0, 0, 0, 59, 59, 66, 69, 71, 71, 71, 72, 75, 75, 77, 79, 79, 84, 84, 89, 92, 92, 97, 97, 98, 98, 100, 100, 100, 100, 101, 109, 109, 109, 117, 117, 121, 121, 124, 129, 135, 135, 136, 136, 141, 141, 144, 144, 159, 162, 162, 167, 184, 186, 204, 271, 271, 300, 300, 362, 362, 369, 369, 371, 379, 434, 463], "ζ = 3/4*": [36, 36, 53, 53, 59, 61, 65, 69, 69, 71, 72, 72, 78, 80, 80, 82, 85, 86, 86, 88, 88, 90, 96, 96, 98, 98, 100, 102, 103, 103, 106, 108, 108, 112, 112, 123, 123, 125, 128, 128, 138, 138, 141, 146, 146, 149, 149, 157, 157, 160, 171, 173, 191, 201, 277, 277, 289, 295, 295, 357, 357, 387, 387, 394, 448, 459], "ζ = 3/2": [57, 57, 57, 57, 58, 58, 68, 68, 68, 68, 74, 74, 80, 80, 80, 80, 85, 85, 88, 88, 88, 88, 91, 91, 95, 95, 103, 103, 103, 103, 107, 107, 109, 109, 109, 109, 124, 124, 124, 124, 142, 142, 142, 142, 152, 152, 152, 152, 157, 157, 173, 173, 193, 193, 286, 286, 286, 286, 324, 324, 377, 377, 377, 377, 457, 457]}}, "density_of_states": {"bin_width_cm-1": 25, "percent_of_modes": [0, 3, 14, 23, 16, 13, 8, 3, 1, 0, 1, 6, 1, 1, 4, 2, 1, 1, 2]}, "mean_frequency_cm-1": 151, "mean_frequency_by_element_cm-1": {"Sr": 118, "N": 343, "Te": 88}, "debye_temperature_of_the_mean_frequency_K": 289, "widest_gap_cm-1": 66, "branch_groups": [{"branches": 54, "range_cm-1": [0, 205], "kinetic_energy_percent": {"Sr": 66, "Te": 33}}, {"branches": 10, "range_cm-1": [271, 426], "kinetic_energy_percent": {"N": 96}}, {"branches": 2, "range_cm-1": [434, 463], "kinetic_energy_percent": {"N": 99}}], "zero_point_energy_meV_per_atom": 28.1, "vibrational_free_energy_meV_per_atom": {"50 K": 27, "100 K": 22, "200 K": -2, "298 K": -37, "600 K": -186, "1000 K": -444}, "vibrational_entropy_J_per_K_mol_atoms": {"50 K": 5.6, "100 K": 15.4, "200 K": 29.3, "298 K": 38.4, "600 K": 55.3, "1000 K": 67.9}, "isochoric_heat_capacity_J_per_K_mol_atoms": {"50 K": 10.4, "100 K": 17.5, "200 K": 22.1, "298 K": 23.5, "600 K": 24.6, "1000 K": 24.8}, "isochoric_specific_heat_at_298_K_J_per_g_K": 0.276, "mean_on_site_force_constant_N_per_m": {"Sr": 84, "N": 102, "Te": 63}, "rms_displacement_along_one_axis_at_298_K_Å": {"Sr": 0.103, "N": 0.096, "Te": 0.101}, "rms_displacement_along_one_axis_at_0_K_Å": {"Sr": 0.044, "N": 0.063, "Te": 0.041}, "rms_displacement_by_axis_at_298_K_Å": {"Sr": {"c": 0.101, "perpendicular to c": 0.104}, "N": {"c": 0.086, "perpendicular to c": 0.1}, "Te": {"c": 0.11, "perpendicular to c": 0.096}}}, "ground_state": {"method": "r²SCAN+rVV10", "program": "dft", "energy_above_hull_meV_per_atom": 0, "magnetic_order": "none"}, "notes_on_the_results": {"notes": ["The zone's boundary is listed only where a wave doubles the cell. The softest mode there has 57% of its kinetic energy on Sr and 41% on Te, and moves the atoms mostly perpendicular to c."]}, "run_times": {"this_property": ["r²SCAN+rVV10 single point, 57 runs: from 17 s (22 atoms, 4×4×4 k-mesh) to 2.8 min (44 atoms, 32 k-points) on 16 vCPUs, summing to 78 min.", "r²SCAN DFPT permittivity and Born charges with their ground state (22 atoms, 32 k-points, further k-points of its own for the field's response): 31 s on 16 vCPUs (AMD EPYC).", "phonopy, phonon spectrum and thermal properties from given force constants (22 atoms): 5 s on 4 vCPUs (Intel Xeon).", "phonopy, phonon density of states from given force constants (22 atoms): 2 s on 4 vCPUs (Intel Xeon).", "phonopy, phonon dispersion from given force constants (22 atoms): 2 s on 4 vCPUs (Intel Xeon).", "Together these used 21 vCPU-hours."]}}